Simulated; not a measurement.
{"material": "Pnma CaZrO₃(001) on Fm-3m RbCl(110)", "family": "junctions of semiconductors and insulators", "design": {"substrate": "RbCl", "film": "CaZrO3", "fit": 1}, "method": "One abrupt interface between two stoichiometric slabs in vacuum, at 0 K, with the film strained to the substrate. Indices are on the axes of each space group's standard setting. Each crystal was relaxed beforehand in r²SCAN+rVV10 in VASP. The learned potential PET-MAD ranked its faces and endings, and with D3 chose the arrangement, and but for magnetic metals and some other magnets set the film's thinning and inner displacements and each slab's far face, which DFT holds as they are. r²SCAN+rVV10 in our DFT code (PAW, 480 eV, dipole correction) relaxed up to 6 Å on each side of the interface, and the same atoms of each slab alone, for up to three pairs of endings. The values are those of the pair with the highest work of separation less the cost of its two cuts, which is the potential's less what the bare slabs gain in DFT. Band edges are those of the unstrained bulk crystals in HSE06, plus any spin–orbit shift from r²SCAN in VASP, lined up by the atoms' potentials in each slab's middle, and followed to the interface along any field there.", "check_against_measurements": {"summary": "The valence offsets were compared with published measurements on 103 pairs, whatever face was measured, and the conduction offsets on 40, many of them derived from measured gaps. They were 0.91 and 0.93 eV off (root mean square). Half of the valence offsets were within 0.38 eV, but 19 missed by over 1 eV, and the worst by 3.9 eV. Sorted afterwards, those with a face that is said to be made neutral by a partly filled plane, or with a warning of a field, did no better than predicting no change, and those with a gap of over 6 eV were about 1.2 eV off. The work and the dipole are unchecked. About a fifth of the library was added after this comparison: most of its magnets, ordered alloys and semimetals, every crystal of over 24 atoms, and those with Pr, Nd or a noble gas.", "properties": {"valence offset": {"bar": "missed, with a mean error in a change of 0.92 eV, against a bar of 0.35 and 1.76 for predicting no change", "least_change_taken_as_resolved": "0.95 eV"}, "conduction offset": {"bar": "missed, with a mean error in a change of 0.70 eV, against a bar of 0.35 and 1.42 for predicting no change", "least_change_taken_as_resolved": "0.95 eV"}}}, "known_limit": "Our DFT code often warns that a k-mesh, which is shifted off Γ, lacks the crystal's symmetry. For 107 bulk crystals with that warning, the HSE06 gaps were within 0.1 eV of VASP's. Its effect on the slabs is untested.", "warnings": ["Nothing tests how far the two crystals would react in time, or whether this interface could be grown. Other faces, endings or oxygen contents can give very different values."], "substrate": {"formula": "RbCl", "space_group": "Fm-3m", "lattice_lengths_A": [6.553, 6.553, 6.553], "face": "(110)", "cells_in_the_ending": 1, "outer_planes_before_relaxing": "RbCl, RbCl at 2.3 Å", "on_the_relaxed_bare_face": "each element's outermost atom lies at a depth of 0.0 Å for Cl and 0.0 Å for Rb", "hse06_gap_eV": 6.29, "r2scan_rvv10_gap_without_spin_orbit_coupling_eV": 5.52, "spin_orbit_coupling_included": true, "bare_ionisation_energy_eV": 6.99, "bare_electron_affinity_eV": 0.7}, "film": {"formula": "CaZrO3", "space_group": "Pnma", "lattice_lengths_A": [5.766, 7.999, 5.572], "face": "(001)", "cells_in_the_ending": 1, "outer_planes_before_relaxing": "O₂, O at 0.5 Å, Ca₂Zr₂ at 1.1 Å, O at 1.7 Å", "on_the_relaxed_bare_face": "each element's outermost atom lies at a depth of 0.0 Å for O, 0.5 Å for Ca and 0.8 Å for Zr", "note": "The lattice lengths are the unstrained crystal's, and the bare levels the strained film's.", "hse06_gap_eV": 5.63, "r2scan_rvv10_gap_without_spin_orbit_coupling_eV": 4.57, "spin_orbit_coupling_included": true, "bare_ionisation_energy_eV": 7.11, "bare_electron_affinity_eV": 1.47}, "fit": "2 cells of CaZrO₃(001) on 3 of RbCl(110), with [010] along [1-1-2], in 91.1 Å² and 188 atoms; the film is strained by +0.4% and −1.6% in the plane and +0.7% along its normal", "values": {"valence_offset_eV": 1.08, "conduction_offset_eV": 0.42, "work_of_separation_J_per_m2": 0.48, "shortest_distance_across_A": 2.81, "interface_dipole_eV": 1.2, "alignment": "staggered (type II), with the lower conduction edge in RbCl and the higher valence edge in CaZrO₃"}, "standard_errors": {}, "definitions": {"valence_offset_eV": "The film's valence edge less the substrate's.", "conduction_offset_eV": "The film's conduction edge less the substrate's.", "work_of_separation_J_per_m2": "The energy to part the interface into two relaxed slabs, with the film still strained.", "shortest_distance_across_A": "The shortest distance between an atom of the substrate and one of the film.", "interface_dipole_eV": "How far joining raises the film's levels against the substrate's, from where a common vacuum level puts them."}, "search": ["the learned potential PET-MAD, with D3's dispersion, relaxed 32 placings, and has a work of separation of 0.55 J/m² for this one", "RbCl ends, before relaxing and in one cell of its face, in RbCl, RbCl at 2.3 Å", "CaZrO₃ ends, before relaxing and in one cell of its face, in O₂, O at 0.5 Å, Ca₂Zr₂ at 1.1 Å, O at 1.7 Å"], "other_endings": [], "bonding": "shortest distance across 2.81 Å (O–Rb, the film's atom first); contacts within 1.17 times their covalent radii and 0.7 Å of both atoms' shortest: O–Rb 5.5 per nm² at 2.81–2.95 Å, Zr–Cl 2.2 per nm² at 2.83–2.91 Å, Ca–Cl 2.2 per nm² at 2.98–3.00 Å, Ca–Rb 1.1 per nm² at 3.32 Å, Zr–Rb 1.1 per nm² at 3.46 Å", "structure": {"cell_A": [[4.634, 6.553, 0.0], [-9.268, 6.553, 0.0], [0.0, 0.0, 50.4]], "symbols": "Rb Cl Rb Cl Rb Cl Rb Cl Rb Cl Rb Cl Rb Cl Rb Cl Rb Cl Rb Cl Rb Cl Rb Cl Rb Cl Rb Cl Rb Cl Rb Cl Rb Cl Rb Cl Rb Cl Rb Cl Rb Cl Rb Cl Rb Cl Rb Cl O O O Ca Zr Zr Ca O O O O O O Ca Zr Zr Ca O O O O O O Ca Zr Zr Ca O O O O O O Ca Zr Zr Ca O O O O O O Ca Zr Zr Ca O O O O O O Ca Zr Zr Ca O O O O O O Ca Zr Zr Ca O O O O O O Ca Zr Zr Ca O O O O O O Ca Zr Zr Ca O O O O O O Ca Zr Zr Ca O O O O O O Ca Zr Zr Ca O O O O O O Ca Zr Zr Ca O O O O O O Ca Zr Zr Ca O O O O O O Ca Zr Zr Ca O O O", "substrate_atoms": 48, "positions_from_the_learned_potential_A": [[-2.32, 9.83, 6.81], [-2.31, 6.55, 6.81], [-4.63, 6.56, 9.03], [-4.64, 9.83, 9.0], [-2.32, 9.83, 11.37], [-2.32, 6.55, 11.37], [-4.63, 6.55, 13.69], [-4.63, 9.83, 13.69], [-2.32, 9.83, 16.01], [-2.32, 6.55, 16.01], [-4.63, 6.55, 18.32], [-4.63, 9.83, 18.32], [-2.26, 9.83, 20.96], [-2.41, 6.61, 20.8], [-4.94, 6.89, 22.94], [-5.29, 10.24, 23.38], [2.31, 3.28, 6.81], [-6.94, 6.55, 6.81], [-9.26, 6.56, 9.03], [-0.0, 3.28, 9.0], [2.32, 3.28, 11.37], [-6.95, 6.55, 11.37], [0.0, 0.0, 13.69], [-0.0, 3.28, 13.69], [2.32, 3.28, 16.01], [-6.95, 6.55, 16.01], [0.0, 0.0, 18.32], [-0.0, 3.28, 18.32], [-6.89, 9.82, 20.5], [-7.0, 6.47, 20.62], [-0.19, 0.16, 22.73], [0.21, 3.13, 22.66], [-2.32, 3.28, 6.81], [2.33, 6.55, 6.81], [0.01, 6.56, 9.03], [-4.64, 3.28, 9.0], [-2.32, 3.28, 11.37], [2.32, 6.55, 11.37], [-0.0, 6.55, 13.69], [0.0, 9.83, 13.69], [-2.32, 3.28, 16.01], [2.32, 6.55, 16.01], [-0.0, 6.55, 18.32], [0.0, 9.83, 18.32], [-2.31, 3.3, 20.7], [2.3, 6.57, 20.49], [0.18, 6.25, 22.77], [0.5, 9.41, 23.48], [2.5, 3.82, 43.59], [0.26, 0.65, 43.59], [-3.76, 10.78, 43.4], [0.53, 2.84, 42.86], [-7.66, 6.08, 42.75], [-5.27, 9.47, 42.75], [2.8, 6.15, 43.07], [-1.41, 4.2, 42.77], [1.1, 5.35, 41.65], [-1.65, 1.45, 41.64], [-5.73, 10.14, 40.95], [-8.44, 6.3, 40.95], [0.91, 2.56, 40.61], [0.93, 7.47, 40.01], [-0.5, 1.1, 40.0], [1.82, 4.38, 40.01], [-6.51, 7.81, 39.86], [2.82, 6.13, 39.39], [0.19, 4.93, 38.84], [-1.56, 2.45, 38.84], [-6.76, 9.89, 38.28], [-8.55, 7.36, 38.28], [-4.14, 11.05, 37.77], [0.47, 2.88, 37.24], [-7.42, 6.0, 37.17], [-5.1, 9.27, 37.17], [3.22, 5.84, 37.1], [-1.43, 4.22, 36.58], [1.19, 5.38, 36.06], [-1.66, 1.36, 36.06], [-5.76, 10.3, 35.48], [-8.61, 6.28, 35.48], [0.88, 2.58, 34.97], [0.91, 7.48, 34.44], [-0.47, 1.08, 34.37], [1.85, 4.36, 34.37], [-6.48, 7.79, 34.3], [2.81, 6.13, 33.77], [0.19, 4.97, 33.26], [-1.6, 2.44, 33.26], [-6.76, 9.89, 32.67], [-8.55, 7.36, 32.67], [-4.14, 11.05, 32.16], [0.47, 2.88, 31.63], [-7.42, 6.0, 31.56], [-5.1, 9.27, 31.56], [3.22, 5.84, 31.49], [-1.43, 4.22, 30.97], [1.19, 5.38, 30.45], [-1.66, 1.36, 30.45], [-5.77, 10.29, 29.88], [-8.63, 6.27, 29.87], [0.88, 2.59, 29.36], [0.93, 7.5, 28.82], [-0.44, 1.09, 28.72], [1.87, 4.33, 28.75], [-6.47, 7.86, 28.74], [2.8, 6.14, 28.16], [0.12, 5.07, 27.89], [-1.8, 2.38, 27.74], [-6.66, 10.02, 27.02], [-8.53, 7.39, 27.07], [-4.04, 11.06, 26.25], [0.92, 2.7, 25.49], [-7.2, 6.01, 26.07], [-4.89, 9.1, 25.91], [3.13, 5.71, 25.96], [-1.78, 4.43, 25.42], [1.12, 5.06, 25.14], [-1.29, 1.32, 25.1], [-2.14, 7.09, 43.59], [-4.38, 3.93, 43.59], [0.87, 7.51, 43.4], [-4.1, 6.11, 42.86], [-3.03, 2.81, 42.75], [-0.63, 6.2, 42.75], [-1.84, 9.42, 43.07], [-6.04, 7.48, 42.77], [-3.53, 8.62, 41.65], [-6.28, 4.73, 41.64], [-1.09, 6.86, 40.95], [-3.81, 3.02, 40.95], [-3.72, 5.84, 40.61], [-3.7, 10.74, 40.01], [-5.13, 4.38, 40.0], [-2.82, 7.66, 40.01], [-1.87, 4.53, 39.86], [-1.81, 9.4, 39.39], [-4.44, 8.21, 38.84], [-6.2, 5.73, 38.84], [-2.13, 6.61, 38.28], [-3.92, 4.08, 38.28], [0.5, 7.77, 37.77], [-4.16, 6.16, 37.24], [-2.79, 2.72, 37.17], [-0.47, 6.0, 37.17], [-1.41, 9.12, 37.1], [-6.07, 7.5, 36.58], [-3.44, 8.66, 36.06], [-6.29, 4.64, 36.06], [-1.13, 7.02, 35.48], [-3.97, 3.0, 35.48], [-3.75, 5.86, 34.97], [-3.73, 10.75, 34.44], [-5.1, 4.36, 34.37], [-2.79, 7.64, 34.37], [-1.84, 4.52, 34.3], [-1.82, 9.41, 33.77], [-4.44, 8.25, 33.26], [-6.23, 5.72, 33.26], [-2.13, 6.61, 32.67], [-3.92, 4.08, 32.67], [0.5, 7.77, 32.16], [-4.16, 6.16, 31.63], [-2.79, 2.72, 31.56], [-0.47, 6.0, 31.56], [-1.41, 9.12, 31.49], [-6.07, 7.5, 30.97], [-3.44, 8.66, 30.45], [-6.29, 4.64, 30.45], [-1.13, 7.1, 29.91], [-3.98, 3.01, 29.88], [-3.77, 5.85, 29.36], [-3.76, 10.74, 28.78], [-5.1, 4.32, 28.75], [-2.78, 7.63, 28.75], [-1.94, 4.46, 28.73], [-1.87, 9.44, 28.11], [-4.48, 8.39, 27.74], [-6.3, 5.78, 27.78], [-2.12, 6.53, 27.18], [-4.04, 3.91, 27.04], [0.42, 7.74, 26.25], [-3.75, 5.77, 25.81], [-2.58, 2.55, 25.89], [-0.38, 5.81, 26.16], [-1.37, 9.32, 25.81], [-6.44, 7.82, 25.28], [-3.39, 8.12, 25.11], [-5.9, 5.0, 25.01]], "relaxed_positions_A": [[-2.32, 9.83, 6.81], [-2.31, 6.55, 6.81], [-4.63, 6.56, 9.03], [-4.64, 9.83, 9.0], [-2.32, 9.83, 11.37], [-2.32, 6.55, 11.37], [-4.63, 6.55, 13.69], [-4.63, 9.83, 13.69], [-2.32, 9.83, 16.01], [-2.32, 6.55, 16.01], [-4.63, 6.55, 18.32], [-4.63, 9.83, 18.32], [-2.25, 9.83, 21.03], [-2.4, 6.61, 20.77], [-4.96, 6.9, 22.95], [-5.27, 10.25, 23.35], [2.31, 3.28, 6.81], [-6.94, 6.55, 6.81], [-9.26, 6.56, 9.03], [-0.0, 3.28, 9.0], [2.32, 3.28, 11.37], [-6.95, 6.55, 11.37], [0.0, 0.0, 13.69], [0.0, 3.28, 13.69], [2.32, 3.28, 16.01], [-6.95, 6.55, 16.01], [0.0, 0.0, 18.32], [0.0, 3.28, 18.32], [-6.88, 9.82, 20.51], [-7.0, 6.48, 20.59], [-0.19, 0.17, 22.72], [0.2, 3.13, 22.65], [-2.32, 3.28, 6.81], [2.33, 6.55, 6.81], [0.01, 6.56, 9.03], [-4.64, 3.28, 9.0], [-2.32, 3.28, 11.37], [2.32, 6.55, 11.37], [0.0, 6.55, 13.69], [0.0, 9.83, 13.69], [-2.32, 3.28, 16.01], [2.32, 6.55, 16.01], [0.0, 6.55, 18.32], [0.0, 9.83, 18.32], [-2.33, 3.31, 20.72], [2.3, 6.57, 20.46], [0.21, 6.24, 22.77], [0.47, 9.4, 23.46], [2.5, 3.81, 43.6], [0.26, 0.65, 43.59], [-3.76, 10.78, 43.4], [0.54, 2.83, 42.86], [-7.66, 6.08, 42.76], [-5.26, 9.47, 42.76], [2.8, 6.14, 43.08], [-1.4, 4.2, 42.77], [1.11, 5.34, 41.65], [-1.64, 1.45, 41.65], [-5.72, 10.13, 40.95], [-8.44, 6.29, 40.95], [0.92, 2.56, 40.61], [0.94, 7.46, 40.01], [-0.49, 1.1, 40.01], [1.82, 4.38, 40.01], [-6.5, 7.8, 39.87], [2.83, 6.12, 39.4], [0.2, 4.93, 38.85], [-1.56, 2.45, 38.85], [-6.76, 9.88, 38.29], [-8.55, 7.35, 38.28], [-4.13, 11.04, 37.77], [0.48, 2.88, 37.25], [-7.41, 5.99, 37.18], [-5.1, 9.27, 37.18], [3.23, 5.84, 37.11], [-1.43, 4.22, 36.58], [1.19, 5.38, 36.07], [-1.65, 1.36, 36.07], [-5.76, 10.3, 35.48], [-8.6, 6.27, 35.48], [0.89, 2.58, 34.97], [0.91, 7.47, 34.44], [-0.46, 1.08, 34.37], [1.85, 4.36, 34.37], [-6.47, 7.79, 34.3], [2.82, 6.13, 33.78], [0.2, 4.97, 33.26], [-1.59, 2.44, 33.26], [-6.76, 9.88, 32.68], [-8.55, 7.35, 32.67], [-4.13, 11.04, 32.16], [0.48, 2.88, 31.64], [-7.41, 5.99, 31.57], [-5.1, 9.27, 31.57], [3.23, 5.84, 31.5], [-1.43, 4.22, 30.97], [1.19, 5.38, 30.46], [-1.65, 1.36, 30.46], [-5.76, 10.29, 29.87], [-8.63, 6.27, 29.87], [0.88, 2.59, 29.36], [0.94, 7.5, 28.82], [-0.44, 1.09, 28.72], [1.87, 4.33, 28.75], [-6.48, 7.85, 28.74], [2.81, 6.13, 28.16], [0.12, 5.05, 27.87], [-1.79, 2.38, 27.73], [-6.65, 10.03, 27.01], [-8.51, 7.38, 27.08], [-4.04, 11.05, 26.22], [0.92, 2.7, 25.51], [-7.2, 6.01, 26.06], [-4.9, 9.1, 25.91], [3.13, 5.71, 25.96], [-1.8, 4.44, 25.41], [1.12, 5.04, 25.14], [-1.29, 1.32, 25.09], [-2.13, 7.09, 43.6], [-4.37, 3.93, 43.59], [0.88, 7.5, 43.4], [-4.1, 6.11, 42.86], [-3.02, 2.8, 42.76], [-0.63, 6.19, 42.76], [-1.83, 9.42, 43.08], [-6.04, 7.48, 42.77], [-3.52, 8.62, 41.65], [-6.28, 4.73, 41.65], [-1.09, 6.86, 40.95], [-3.8, 3.02, 40.95], [-3.72, 5.84, 40.61], [-3.7, 10.74, 40.01], [-5.13, 4.38, 40.01], [-2.81, 7.65, 40.01], [-1.87, 4.53, 39.87], [-1.81, 9.4, 39.4], [-4.44, 8.21, 38.85], [-6.19, 5.72, 38.85], [-2.12, 6.61, 38.29], [-3.91, 4.08, 38.28], [0.5, 7.77, 37.77], [-4.16, 6.15, 37.25], [-2.78, 2.72, 37.18], [-0.46, 5.99, 37.18], [-1.4, 9.11, 37.11], [-6.06, 7.49, 36.58], [-3.44, 8.66, 36.07], [-6.29, 4.63, 36.07], [-1.12, 7.02, 35.48], [-3.97, 3.0, 35.48], [-3.74, 5.86, 34.97], [-3.72, 10.75, 34.44], [-5.1, 4.36, 34.37], [-2.78, 7.63, 34.37], [-1.84, 4.51, 34.3], [-1.82, 9.41, 33.78], [-4.44, 8.25, 33.26], [-6.23, 5.72, 33.26], [-2.12, 6.61, 32.68], [-3.91, 4.08, 32.67], [0.5, 7.77, 32.16], [-4.16, 6.15, 31.64], [-2.78, 2.72, 31.57], [-0.46, 5.99, 31.57], [-1.4, 9.11, 31.5], [-6.06, 7.49, 30.97], [-3.44, 8.66, 30.46], [-6.29, 4.63, 30.46], [-1.12, 7.1, 29.91], [-3.97, 3.01, 29.87], [-3.78, 5.86, 29.35], [-3.76, 10.74, 28.79], [-5.1, 4.33, 28.76], [-2.77, 7.63, 28.76], [-1.93, 4.46, 28.74], [-1.87, 9.44, 28.11], [-4.48, 8.38, 27.73], [-6.29, 5.77, 27.77], [-2.1, 6.52, 27.19], [-4.03, 3.89, 27.05], [0.42, 7.74, 26.23], [-3.75, 5.77, 25.83], [-2.58, 2.55, 25.89], [-0.38, 5.8, 26.15], [-1.38, 9.33, 25.83], [-6.45, 7.83, 25.26], [-3.4, 8.11, 25.11], [-5.88, 5.01, 25.02]], "largest_force_eV_per_A": 0.049}, "run_times": ["structure search with the learned potential PET-MAD and D3 (188 atoms): 304 s on 16 vCPUs (Intel Xeon).", "r²SCAN+rVV10 potentials and edges of a bulk crystal in our DFT code, 2 runs (2 to 20 atoms): 4 to 6 s each on 16 vCPUs (AMD EPYC).", "HSE06 band edges of a bulk crystal in our DFT code (2 atoms): 5 s on 16 vCPUs (AMD EPYC).", "HSE06 band edges of a bulk crystal in our DFT code (20 atoms): 22 s on 60 vCPUs (AMD EPYC).", "r²SCAN+rVV10 relaxation of a slab in our DFT code, 3 runs (48 to 188 atoms): 33 to 392 s each on 16 vCPUs (Intel Xeon).", "r²SCAN+rVV10 single point of a slab in our DFT code, 3 runs (48 to 188 atoms): 41 to 383 s each on 16 vCPUs (Intel Xeon)."]}